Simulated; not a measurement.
{"series": "Adsorption of the compounds MF4 on TiN(111), with a full layer of O in the places of the next N, and H on one O in three", "what_changes": "the central atom M", "about": "These values are gathered from the members' own records, and the series may have further members that aren't given here. A pair of members is compared in the methods that have both. The methods disagree on it if two put it in opposite orders, each by more than any stated margin, and it's otherwise too close to tell if one is within that margin. Signs are counted likewise. A percentage is null where the mean size is within the margin. Agreement between methods doesn't show that they're right.", "quantities": [{"quantity": "adsorption energy, in eV", "methods_and_checks": ["Plane-wave PAW DFT, with one adsorbate in a periodic slab's cell. A learned potential proposed the poses, r²SCAN+rVV10 relaxed the best, and the other functionals took its lowest structure, which they relaxed again on metals and left as it was elsewhere, so another form may be lower in them. Each value is for the lowest structure found in which the adsorbate stays whole, counted from the clean slab and the free adsorbate, and is negative for binding. A member that reacted in every start, or in effect in its lowest structure, is missing. Reactions weren't searched for and no barrier was calculated, so a member with no remark on a lower product may be only metastable too. Members can also differ in their cell, as each one's coverage shows, and unlike surfaces in their slab's thickness and in how fully they're ended."], "members": [{"member": "CF4", "note": "1.1 per nm²; no bond to the surface; its class is unchecked against measurements", "r²SCAN+rVV10": -0.29, "rev-vdW-DF2": -0.21, "vdW-DF2": -0.26}, {"member": "SiF4", "note": "1.1 per nm²; hydrogen-bonded; its class is unchecked against measurements", "r²SCAN+rVV10": -0.57, "rev-vdW-DF2": -0.44, "vdW-DF2": -0.49}, {"member": "HfF4", "note": "1.1 per nm²; Hf bonded to the surface's O at 2.22 Å, hydrogen-bonded; its class is unchecked against measurements", "r²SCAN+rVV10": -1.88, "rev-vdW-DF2": -1.57, "vdW-DF2": -1.51}], "agreement": {"margin": 0.05, "all methods": {"on_each_member's_sign": {"agree": 3, "disagree": 0}, "on_each_pair's_order": {"agree": 3, "disagree": 0}}, "rev-vdW-DF2 against r²SCAN+rVV10": {"on_each_member's_sign": {"agree": 3, "disagree": 0}, "on_each_pair's_order": {"agree": 3, "disagree": 0}, "mean_difference": 0.173, "mean_absolute_difference_as_percent_of_the_mean_size": 19.0, "mean_absolute_difference_in_changes_between_members_as_percent_of_their_mean_size": 14.5}, "vdW-DF2 against r²SCAN+rVV10": {"on_each_member's_sign": {"agree": 3, "disagree": 0}, "on_each_pair's_order": {"agree": 3, "disagree": 0}, "mean_difference": 0.16, "mean_absolute_difference_as_percent_of_the_mean_size": 17.5, "mean_absolute_difference_in_changes_between_members_as_percent_of_their_mean_size": 21.4}}}]}